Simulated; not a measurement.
{"series": "Thermal ALD from Rh(cod)Cp and H2O", "what_changes": "the film or its face", "about": "These values are gathered from the members' own records, and the series may have further members that aren't given here. A pair of members is compared in the methods that have both. The methods disagree on it if two put it in opposite orders, each by more than any stated margin, and it's otherwise too close to tell if one is within that margin. Signs are counted likewise. A percentage is null where the mean size is within the margin. Agreement between methods doesn't show that they're right.", "quantities": [{"quantity": "the lowest temperature at which the film grows, limited or not, in K", "methods_and_checks": ["Our own mean-field simulations of thermal ALD on one face of the film, every 25 °C from 50 to 650 °C, with rate constants from plane-wave DFT: rev-vdW-DF2's structures and vibrations, and each functional's single points. Doses are 10 Pa of the precursor for 2 s and 100 Pa of each co-reactant for 10 s. optB88-vdW is close kin to rev-vdW-DF2, and RPBE has no dispersion, which can give a molecule a false barrier to landing. The model has only the film's own surface and buries free carbon only where a quantity says so, so it can miss the decomposition that ends a real window. It assumes that by-products never return, so that an uphill cycle can run, that a dose of Si or B limits itself, and that just one layer of a compound film can react in a cycle, and mixes freely. It also assumes that H and a co-reactant's own species don't crowd the precursor's, though in DFT's layers they do. Many windows rest on that, so a note gives rev-vdW-DF2's value with shared crowding where it differs. Each cycle has its own list of steps, whose choice can change a carbon-bearing precursor's growth hundreds of times, and decide whether there is any. A full layer can jam, since a step's products need their whole size in it, which can give a false lack of growth. Growth can be very sensitive to those sizes: making one residue 7% smaller cut one cycle's a hundredfold, and giving fragments that differ only in H their own sizes, in place of one, moved some onsets by over 200 K, in several functionals alike. Growth counts as the film's where it's near its composition, the precursor doesn't go on depositing with its residues, and no one foreign solid stays favoured, with over one atom a nm² of its foreign elements on the face, through all the doses (in unlimited growth, the precursor's) of the last cycle, or of most of the last ones where they swing. One usually is after some dose, so a real film may be impure. Growth doesn't count as self-limited where a longer dose of the precursor, or of a co-reactant with Al or Zn, was found to raise the deposit steeply, to several layers. All four functionals put every checked deposition from a halide, a carbonyl or RuO4 too far uphill, by about half of its enthalpy's mean size, so a lack of growth, or etching, may be false even where they agree. This model missed our pass mark against published processes (70% of each outcome right, and temperatures within 50 K, better than guessing their median and 75% in order). So did an earlier version, whose cases guided its changes. It ran at its own doses, on flat faces, and is fitted to no case, but wasn't built blind to any. Growth counted, self-limited or not, at any temperature that the paper tried, unless one foreign solid stayed favoured. The figures are rev-vdW-DF2's. Its new cases are too few for a pass. Of 6 processes that grew the metal, it grew it in 3, but all of those are just old cases with one more dose. In 6 that grew an oxide or a nitride, it grew no metal, but nothing else either. For 7 precursors, its temperatures of decomposition were a mean 219 K from the published ones (42% of the absolute temperature; +162 K with its sign), or 120 K (23%; +40 K) if their carbon can become graphite, against 85 K for guessing their median. Many of the published ones are only upper bounds, and one is disputed. On the old cases, which are no test of the changes, it grew the metal in 19 of the 24 that did (RPBE in 4, and rev-vdW-DF2 in 2 if every adsorbate crowds every other), and wrongly in 3 of the 11 that didn't. It was off by 78 K (16%; +58 K) in 18 lowest reported temperatures of growth, against 47 K for guessing, and by 267 K (50%; +255 K) in 8 of decomposition, or 126 K (24%; +37 K) with graphite, against 86 K. Temperatures outside 50 to 650 °C count as those ends, and without graphite 9 of the 15 precursors didn't decompose below 650 °C. Most of the processes that grew the metal burn the ligands of Ru, Rh or Ir, and none confirms the model's growth from a chloride, or of a silicide or an aluminide. The model also missed our pass mark on published processes for Co, Cu, Ni, Pt, W and four nitrides, with no silicide or aluminide among them. They were listed beforehand, but the model was then changed after runs on closely related cycles, and a few weren't calculated. In rev-vdW-DF2 it grew the metal in 13 of 15 that did (7 if every adsorbate crowds every other, and 4 in RPBE), though two of those were only a Cu precursor's own decomposition. The count stayed at 13 until more of nitrogen's steps were added, which made it 14, but that came after these results had been seen, so the gain is no test. It grew the metal in just 2 of 12 more that had been set aside as poorer tests. It grew a conducting nitride in 2 of 10 that did, and only from 450 °C. Of 28 that gave an oxide, another nitride or nothing, it wrongly grew the conductor in 11 (4 with that crowding), and nothing in 14. With O₂ or O₃ as the only co-reactant, all 12 processes of Co, Cu, Ni and W really gave oxides, but it gave the metal in 7. It was off by a mean 122 K (23% of the absolute temperature; +89 K with its sign) in 11 lowest reported temperatures of growth, most of all on the nitrides, against 79 K for guessing their median. In 11 temperatures of decomposition, many only bounds and none on Cu or Ni, it was off by 264 K (51%; +264 K), or 135 K (26%; +84 K) with graphite, against 66 K. Those figures count as 650 °C the 2 that didn't grow below that, and the 7 that didn't decompose (1 with graphite)."], "members": [{"member": "Rh(100)", "note": "None up to 923 K in RPBE. With shared crowding, 823 K. At 325 °C rev-vdW-DF2 favours solid C after Rh(cod)Cp, by 0.71 eV an atom. The model keeps such atoms on top, for another dose to remove, so a real film may be less pure, or that solid. The precursor's carbon has no sink in the model's main runs, so any that stays shuts the face, and limits the growth by assumption. A lack of deposition by the precursor alone, or a window's upper end, is therefore no sign that it's stable. In the other limit, if its carbon can also become graphite with no barrier, which may be too easy, the precursor alone first goes on depositing at 275 °C in rev-vdW-DF2. Only bare C atoms and chains become graphite, so any other fragments can jam the face, and delay that by over 100 K. Near or below the simulated amounts of O*, DFT's layers rebuild the face or react, so their saturation is unsure, and a real face may go on reacting.", "rev-vdW-DF2": 523.0, "r²SCAN+rVV10": 573.0, "optB88-vdW": 498.0}, {"member": "Rh(111)", "note": "None up to 923 K in RPBE. With shared crowding, 898 K. The cycles already deposit from 598 K in rev-vdW-DF2 (solid C), 648 K in r²SCAN+rVV10 (solid C) and 623 K in optB88-vdW (solid C), and only the favouring of that solid keeps this from counting. How much of it would form wasn't calculated. At 400 °C rev-vdW-DF2 favours solid C after Rh(cod)Cp, by 0.82 eV an atom. The model keeps such atoms on top, for another dose to remove, so a real film may be less pure, or that solid. The precursor's carbon has no sink in the model's main runs, so any that stays shuts the face, and limits the growth by assumption. A lack of deposition by the precursor alone, or a window's upper end, is therefore no sign that it's stable. In the other limit, if its carbon can also become graphite with no barrier, which may be too easy, the precursor alone first goes on depositing at 375 °C in rev-vdW-DF2. Only bare C atoms and chains become graphite, so any other fragments can jam the face, and delay that by over 100 K. At 350 °C in rev-vdW-DF2; 325 to 375 °C in optB88-vdW the cycles don't settle, but swing, and their mean is given. Such swings need the model's uniform layer, and may not be real.", "rev-vdW-DF2": 648.0, "r²SCAN+rVV10": 673.0, "optB88-vdW": 673.0}, {"member": "Rh(211)", "note": "None up to 923 K in RPBE. With shared crowding, 848 K. At 325 °C rev-vdW-DF2 favours solid C after Rh(cod)Cp, by 0.77 eV an atom. The model keeps such atoms on top, for another dose to remove, so a real film may be less pure, or that solid. In the model all sites are alike, and each fragment and top has the best place that was found, so on this face every site can act as the step's edge, and the terraces have no paths of their own. As the precursor lands, a ligand already lets go of much of its hold on the metal, so its binding includes that, and its first barriers aren't those of the whole molecule. Whether a search finds such a form is partly chance, and can make similar precursors' binding differ by over 2 eV. The precursor's carbon has no sink in the model's main runs, so any that stays shuts the face, and limits the growth by assumption. A lack of deposition by the precursor alone, or a window's upper end, is therefore no sign that it's stable. In the other limit, if its carbon can also become graphite with no barrier, which may be too easy, the precursor alone first goes on depositing at 300 °C in rev-vdW-DF2. Only bare C atoms and chains become graphite, so any other fragments can jam the face, and delay that by over 100 K.", "rev-vdW-DF2": 498.0, "r²SCAN+rVV10": 523.0, "optB88-vdW": 498.0}], "agreement": {"margin": 25.0, "all methods": {"on_each_member's_sign": {"agree": 3, "disagree": 0}, "on_each_pair's_order": {"agree": 2, "disagree": 0, "too_close_to_tell": 1}}, "r²SCAN+rVV10 against rev-vdW-DF2": {"on_each_member's_sign": {"agree": 3, "disagree": 0}, "on_each_pair's_order": {"agree": 2, "disagree": 0, "too_close_to_tell": 1}, "mean_difference": 33.3, "mean_absolute_difference_as_percent_of_the_mean_size": 6.0, "mean_absolute_difference_in_changes_between_members_as_percent_of_their_mean_size": 16.7}, "optB88-vdW against rev-vdW-DF2": {"on_each_member's_sign": {"agree": 3, "disagree": 0}, "on_each_pair's_order": {"agree": 2, "disagree": 0, "too_close_to_tell": 1}, "mean_difference": 0.0, "mean_absolute_difference_as_percent_of_the_mean_size": 3.0, "mean_absolute_difference_in_changes_between_members_as_percent_of_their_mean_size": 33.3}}}, {"quantity": "the lowest temperature at which one dose of the precursor by itself leaves a C atom a nm² in broken ligands, in K", "methods_and_checks": ["Our own mean-field simulations of thermal ALD on one face of the film, every 25 °C from 50 to 650 °C, with rate constants from plane-wave DFT: rev-vdW-DF2's structures and vibrations, and each functional's single points. Doses are 10 Pa of the precursor for 2 s and 100 Pa of each co-reactant for 10 s. optB88-vdW is close kin to rev-vdW-DF2, and RPBE has no dispersion, which can give a molecule a false barrier to landing. The model has only the film's own surface and buries free carbon only where a quantity says so, so it can miss the decomposition that ends a real window. It assumes that by-products never return, so that an uphill cycle can run, that a dose of Si or B limits itself, and that just one layer of a compound film can react in a cycle, and mixes freely. It also assumes that H and a co-reactant's own species don't crowd the precursor's, though in DFT's layers they do. Many windows rest on that, so a note gives rev-vdW-DF2's value with shared crowding where it differs. Each cycle has its own list of steps, whose choice can change a carbon-bearing precursor's growth hundreds of times, and decide whether there is any. A full layer can jam, since a step's products need their whole size in it, which can give a false lack of growth. Growth can be very sensitive to those sizes: making one residue 7% smaller cut one cycle's a hundredfold, and giving fragments that differ only in H their own sizes, in place of one, moved some onsets by over 200 K, in several functionals alike. Growth counts as the film's where it's near its composition, the precursor doesn't go on depositing with its residues, and no one foreign solid stays favoured, with over one atom a nm² of its foreign elements on the face, through all the doses (in unlimited growth, the precursor's) of the last cycle, or of most of the last ones where they swing. One usually is after some dose, so a real film may be impure. Growth doesn't count as self-limited where a longer dose of the precursor, or of a co-reactant with Al or Zn, was found to raise the deposit steeply, to several layers. All four functionals put every checked deposition from a halide, a carbonyl or RuO4 too far uphill, by about half of its enthalpy's mean size, so a lack of growth, or etching, may be false even where they agree. This model missed our pass mark against published processes (70% of each outcome right, and temperatures within 50 K, better than guessing their median and 75% in order). So did an earlier version, whose cases guided its changes. It ran at its own doses, on flat faces, and is fitted to no case, but wasn't built blind to any. Growth counted, self-limited or not, at any temperature that the paper tried, unless one foreign solid stayed favoured. The figures are rev-vdW-DF2's. Its new cases are too few for a pass. Of 6 processes that grew the metal, it grew it in 3, but all of those are just old cases with one more dose. In 6 that grew an oxide or a nitride, it grew no metal, but nothing else either. For 7 precursors, its temperatures of decomposition were a mean 219 K from the published ones (42% of the absolute temperature; +162 K with its sign), or 120 K (23%; +40 K) if their carbon can become graphite, against 85 K for guessing their median. Many of the published ones are only upper bounds, and one is disputed. On the old cases, which are no test of the changes, it grew the metal in 19 of the 24 that did (RPBE in 4, and rev-vdW-DF2 in 2 if every adsorbate crowds every other), and wrongly in 3 of the 11 that didn't. It was off by 78 K (16%; +58 K) in 18 lowest reported temperatures of growth, against 47 K for guessing, and by 267 K (50%; +255 K) in 8 of decomposition, or 126 K (24%; +37 K) with graphite, against 86 K. Temperatures outside 50 to 650 °C count as those ends, and without graphite 9 of the 15 precursors didn't decompose below 650 °C. Most of the processes that grew the metal burn the ligands of Ru, Rh or Ir, and none confirms the model's growth from a chloride, or of a silicide or an aluminide. The model also missed our pass mark on published processes for Co, Cu, Ni, Pt, W and four nitrides, with no silicide or aluminide among them. They were listed beforehand, but the model was then changed after runs on closely related cycles, and a few weren't calculated. In rev-vdW-DF2 it grew the metal in 13 of 15 that did (7 if every adsorbate crowds every other, and 4 in RPBE), though two of those were only a Cu precursor's own decomposition. The count stayed at 13 until more of nitrogen's steps were added, which made it 14, but that came after these results had been seen, so the gain is no test. It grew the metal in just 2 of 12 more that had been set aside as poorer tests. It grew a conducting nitride in 2 of 10 that did, and only from 450 °C. Of 28 that gave an oxide, another nitride or nothing, it wrongly grew the conductor in 11 (4 with that crowding), and nothing in 14. With O₂ or O₃ as the only co-reactant, all 12 processes of Co, Cu, Ni and W really gave oxides, but it gave the metal in 7. It was off by a mean 122 K (23% of the absolute temperature; +89 K with its sign) in 11 lowest reported temperatures of growth, most of all on the nitrides, against 79 K for guessing their median. In 11 temperatures of decomposition, many only bounds and none on Cu or Ni, it was off by 264 K (51%; +264 K), or 135 K (26%; +84 K) with graphite, against 66 K. Those figures count as 650 °C the 2 that didn't grow below that, and the 7 that didn't decompose (1 with graphite)."], "members": [{"member": "Rh(100)", "note": "None up to 923 K in RPBE. Perhaps lower in rev-vdW-DF2, r²SCAN+rVV10 and optB88-vdW. The precursor's carbon has no sink in the model's main runs, so any that stays shuts the face, and limits the growth by assumption. A lack of deposition by the precursor alone, or a window's upper end, is therefore no sign that it's stable. In the other limit, if its carbon can also become graphite with no barrier, which may be too easy, the precursor alone first goes on depositing at 275 °C in rev-vdW-DF2. Only bare C atoms and chains become graphite, so any other fragments can jam the face, and delay that by over 100 K.", "rev-vdW-DF2": 323.0, "r²SCAN+rVV10": 323.0, "optB88-vdW": 323.0}, {"member": "Rh(111)", "note": "None up to 923 K in RPBE. Perhaps lower in rev-vdW-DF2, r²SCAN+rVV10 and optB88-vdW. The precursor's carbon has no sink in the model's main runs, so any that stays shuts the face, and limits the growth by assumption. A lack of deposition by the precursor alone, or a window's upper end, is therefore no sign that it's stable. In the other limit, if its carbon can also become graphite with no barrier, which may be too easy, the precursor alone first goes on depositing at 375 °C in rev-vdW-DF2. Only bare C atoms and chains become graphite, so any other fragments can jam the face, and delay that by over 100 K.", "rev-vdW-DF2": 323.0, "r²SCAN+rVV10": 323.0, "optB88-vdW": 323.0}, {"member": "Rh(211)", "note": "None up to 923 K in RPBE. Perhaps lower in rev-vdW-DF2, r²SCAN+rVV10 and optB88-vdW. In the model all sites are alike, and each fragment and top has the best place that was found, so on this face every site can act as the step's edge, and the terraces have no paths of their own. As the precursor lands, a ligand already lets go of much of its hold on the metal, so its binding includes that, and its first barriers aren't those of the whole molecule. Whether a search finds such a form is partly chance, and can make similar precursors' binding differ by over 2 eV. The precursor's carbon has no sink in the model's main runs, so any that stays shuts the face, and limits the growth by assumption. A lack of deposition by the precursor alone, or a window's upper end, is therefore no sign that it's stable. In the other limit, if its carbon can also become graphite with no barrier, which may be too easy, the precursor alone first goes on depositing at 300 °C in rev-vdW-DF2. Only bare C atoms and chains become graphite, so any other fragments can jam the face, and delay that by over 100 K.", "rev-vdW-DF2": 323.0, "r²SCAN+rVV10": 323.0, "optB88-vdW": 323.0}], "agreement": {"margin": 25.0, "all methods": {"on_each_member's_sign": {"agree": 3, "disagree": 0}, "on_each_pair's_order": {"agree": 0, "disagree": 0, "too_close_to_tell": 3}}, "r²SCAN+rVV10 against rev-vdW-DF2": {"on_each_member's_sign": {"agree": 3, "disagree": 0}, "on_each_pair's_order": {"agree": 0, "disagree": 0, "too_close_to_tell": 3}, "mean_difference": 0.0, "mean_absolute_difference_as_percent_of_the_mean_size": 0.0, "mean_absolute_difference_in_changes_between_members_as_percent_of_their_mean_size": null}, "optB88-vdW against rev-vdW-DF2": {"on_each_member's_sign": {"agree": 3, "disagree": 0}, "on_each_pair's_order": {"agree": 0, "disagree": 0, "too_close_to_tell": 3}, "mean_difference": 0.0, "mean_absolute_difference_as_percent_of_the_mean_size": 0.0, "mean_absolute_difference_in_changes_between_members_as_percent_of_their_mean_size": null}}}, {"quantity": "the lowest temperature at which the precursor by itself goes on depositing if its carbon can also become graphite with no barrier, in K", "methods_and_checks": ["Our own mean-field simulations of thermal ALD on one face of the film, every 25 °C from 50 to 650 °C, with rate constants from plane-wave DFT: rev-vdW-DF2's structures and vibrations, and each functional's single points. Doses are 10 Pa of the precursor for 2 s and 100 Pa of each co-reactant for 10 s. optB88-vdW is close kin to rev-vdW-DF2, and RPBE has no dispersion, which can give a molecule a false barrier to landing. The model has only the film's own surface and buries free carbon only where a quantity says so, so it can miss the decomposition that ends a real window. It assumes that by-products never return, so that an uphill cycle can run, that a dose of Si or B limits itself, and that just one layer of a compound film can react in a cycle, and mixes freely. It also assumes that H and a co-reactant's own species don't crowd the precursor's, though in DFT's layers they do. Many windows rest on that, so a note gives rev-vdW-DF2's value with shared crowding where it differs. Each cycle has its own list of steps, whose choice can change a carbon-bearing precursor's growth hundreds of times, and decide whether there is any. A full layer can jam, since a step's products need their whole size in it, which can give a false lack of growth. Growth can be very sensitive to those sizes: making one residue 7% smaller cut one cycle's a hundredfold, and giving fragments that differ only in H their own sizes, in place of one, moved some onsets by over 200 K, in several functionals alike. Growth counts as the film's where it's near its composition, the precursor doesn't go on depositing with its residues, and no one foreign solid stays favoured, with over one atom a nm² of its foreign elements on the face, through all the doses (in unlimited growth, the precursor's) of the last cycle, or of most of the last ones where they swing. One usually is after some dose, so a real film may be impure. Growth doesn't count as self-limited where a longer dose of the precursor, or of a co-reactant with Al or Zn, was found to raise the deposit steeply, to several layers. All four functionals put every checked deposition from a halide, a carbonyl or RuO4 too far uphill, by about half of its enthalpy's mean size, so a lack of growth, or etching, may be false even where they agree. This model missed our pass mark against published processes (70% of each outcome right, and temperatures within 50 K, better than guessing their median and 75% in order). So did an earlier version, whose cases guided its changes. It ran at its own doses, on flat faces, and is fitted to no case, but wasn't built blind to any. Growth counted, self-limited or not, at any temperature that the paper tried, unless one foreign solid stayed favoured. The figures are rev-vdW-DF2's. Its new cases are too few for a pass. Of 6 processes that grew the metal, it grew it in 3, but all of those are just old cases with one more dose. In 6 that grew an oxide or a nitride, it grew no metal, but nothing else either. For 7 precursors, its temperatures of decomposition were a mean 219 K from the published ones (42% of the absolute temperature; +162 K with its sign), or 120 K (23%; +40 K) if their carbon can become graphite, against 85 K for guessing their median. Many of the published ones are only upper bounds, and one is disputed. On the old cases, which are no test of the changes, it grew the metal in 19 of the 24 that did (RPBE in 4, and rev-vdW-DF2 in 2 if every adsorbate crowds every other), and wrongly in 3 of the 11 that didn't. It was off by 78 K (16%; +58 K) in 18 lowest reported temperatures of growth, against 47 K for guessing, and by 267 K (50%; +255 K) in 8 of decomposition, or 126 K (24%; +37 K) with graphite, against 86 K. Temperatures outside 50 to 650 °C count as those ends, and without graphite 9 of the 15 precursors didn't decompose below 650 °C. Most of the processes that grew the metal burn the ligands of Ru, Rh or Ir, and none confirms the model's growth from a chloride, or of a silicide or an aluminide. The model also missed our pass mark on published processes for Co, Cu, Ni, Pt, W and four nitrides, with no silicide or aluminide among them. They were listed beforehand, but the model was then changed after runs on closely related cycles, and a few weren't calculated. In rev-vdW-DF2 it grew the metal in 13 of 15 that did (7 if every adsorbate crowds every other, and 4 in RPBE), though two of those were only a Cu precursor's own decomposition. The count stayed at 13 until more of nitrogen's steps were added, which made it 14, but that came after these results had been seen, so the gain is no test. It grew the metal in just 2 of 12 more that had been set aside as poorer tests. It grew a conducting nitride in 2 of 10 that did, and only from 450 °C. Of 28 that gave an oxide, another nitride or nothing, it wrongly grew the conductor in 11 (4 with that crowding), and nothing in 14. With O₂ or O₃ as the only co-reactant, all 12 processes of Co, Cu, Ni and W really gave oxides, but it gave the metal in 7. It was off by a mean 122 K (23% of the absolute temperature; +89 K with its sign) in 11 lowest reported temperatures of growth, most of all on the nitrides, against 79 K for guessing their median. In 11 temperatures of decomposition, many only bounds and none on Cu or Ni, it was off by 264 K (51%; +264 K), or 135 K (26%; +84 K) with graphite, against 66 K. Those figures count as 650 °C the 2 that didn't grow below that, and the 7 that didn't decompose (1 with graphite)."], "members": [{"member": "Rh(100)", "note": "No temperature can be given in RPBE. The precursor's carbon has no sink in the model's main runs, so any that stays shuts the face, and limits the growth by assumption. A lack of deposition by the precursor alone, or a window's upper end, is therefore no sign that it's stable. In the other limit, if its carbon can also become graphite with no barrier, which may be too easy, the precursor alone first goes on depositing at 275 °C in rev-vdW-DF2. Only bare C atoms and chains become graphite, so any other fragments can jam the face, and delay that by over 100 K.", "rev-vdW-DF2": 548.0, "r²SCAN+rVV10": 598.0, "optB88-vdW": 573.0}, {"member": "Rh(111)", "note": "No temperature can be given in RPBE. The precursor's carbon has no sink in the model's main runs, so any that stays shuts the face, and limits the growth by assumption. A lack of deposition by the precursor alone, or a window's upper end, is therefore no sign that it's stable. In the other limit, if its carbon can also become graphite with no barrier, which may be too easy, the precursor alone first goes on depositing at 375 °C in rev-vdW-DF2. Only bare C atoms and chains become graphite, so any other fragments can jam the face, and delay that by over 100 K.", "rev-vdW-DF2": 648.0, "r²SCAN+rVV10": 673.0, "optB88-vdW": 673.0}, {"member": "Rh(211)", "note": "No temperature can be given in RPBE. With shared crowding, 598 K. In the model all sites are alike, and each fragment and top has the best place that was found, so on this face every site can act as the step's edge, and the terraces have no paths of their own. As the precursor lands, a ligand already lets go of much of its hold on the metal, so its binding includes that, and its first barriers aren't those of the whole molecule. Whether a search finds such a form is partly chance, and can make similar precursors' binding differ by over 2 eV. The precursor's carbon has no sink in the model's main runs, so any that stays shuts the face, and limits the growth by assumption. A lack of deposition by the precursor alone, or a window's upper end, is therefore no sign that it's stable. In the other limit, if its carbon can also become graphite with no barrier, which may be too easy, the precursor alone first goes on depositing at 300 °C in rev-vdW-DF2. Only bare C atoms and chains become graphite, so any other fragments can jam the face, and delay that by over 100 K.", "rev-vdW-DF2": 573.0, "r²SCAN+rVV10": 623.0, "optB88-vdW": 598.0}], "agreement": {"margin": 25.0, "all methods": {"on_each_member's_sign": {"agree": 3, "disagree": 0}, "on_each_pair's_order": {"agree": 2, "disagree": 0, "too_close_to_tell": 1}}, "r²SCAN+rVV10 against rev-vdW-DF2": {"on_each_member's_sign": {"agree": 3, "disagree": 0}, "on_each_pair's_order": {"agree": 2, "disagree": 0, "too_close_to_tell": 1}, "mean_difference": 41.7, "mean_absolute_difference_as_percent_of_the_mean_size": 7.1, "mean_absolute_difference_in_changes_between_members_as_percent_of_their_mean_size": 25.0}, "optB88-vdW against rev-vdW-DF2": {"on_each_member's_sign": {"agree": 3, "disagree": 0}, "on_each_pair's_order": {"agree": 2, "disagree": 0, "too_close_to_tell": 1}, "mean_difference": 25.0, "mean_absolute_difference_as_percent_of_the_mean_size": 4.2, "mean_absolute_difference_in_changes_between_members_as_percent_of_their_mean_size": 0.0}}}, {"quantity": "the width of the film's window of self-limited growth up to 400 °C, in K (25 for each temperature in it)", "methods_and_checks": ["Our own mean-field simulations of thermal ALD on one face of the film, every 25 °C from 50 to 650 °C, with rate constants from plane-wave DFT: rev-vdW-DF2's structures and vibrations, and each functional's single points. Doses are 10 Pa of the precursor for 2 s and 100 Pa of each co-reactant for 10 s. optB88-vdW is close kin to rev-vdW-DF2, and RPBE has no dispersion, which can give a molecule a false barrier to landing. The model has only the film's own surface and buries free carbon only where a quantity says so, so it can miss the decomposition that ends a real window. It assumes that by-products never return, so that an uphill cycle can run, that a dose of Si or B limits itself, and that just one layer of a compound film can react in a cycle, and mixes freely. It also assumes that H and a co-reactant's own species don't crowd the precursor's, though in DFT's layers they do. Many windows rest on that, so a note gives rev-vdW-DF2's value with shared crowding where it differs. Each cycle has its own list of steps, whose choice can change a carbon-bearing precursor's growth hundreds of times, and decide whether there is any. A full layer can jam, since a step's products need their whole size in it, which can give a false lack of growth. Growth can be very sensitive to those sizes: making one residue 7% smaller cut one cycle's a hundredfold, and giving fragments that differ only in H their own sizes, in place of one, moved some onsets by over 200 K, in several functionals alike. Growth counts as the film's where it's near its composition, the precursor doesn't go on depositing with its residues, and no one foreign solid stays favoured, with over one atom a nm² of its foreign elements on the face, through all the doses (in unlimited growth, the precursor's) of the last cycle, or of most of the last ones where they swing. One usually is after some dose, so a real film may be impure. Growth doesn't count as self-limited where a longer dose of the precursor, or of a co-reactant with Al or Zn, was found to raise the deposit steeply, to several layers. All four functionals put every checked deposition from a halide, a carbonyl or RuO4 too far uphill, by about half of its enthalpy's mean size, so a lack of growth, or etching, may be false even where they agree. This model missed our pass mark against published processes (70% of each outcome right, and temperatures within 50 K, better than guessing their median and 75% in order). So did an earlier version, whose cases guided its changes. It ran at its own doses, on flat faces, and is fitted to no case, but wasn't built blind to any. Growth counted, self-limited or not, at any temperature that the paper tried, unless one foreign solid stayed favoured. The figures are rev-vdW-DF2's. Its new cases are too few for a pass. Of 6 processes that grew the metal, it grew it in 3, but all of those are just old cases with one more dose. In 6 that grew an oxide or a nitride, it grew no metal, but nothing else either. For 7 precursors, its temperatures of decomposition were a mean 219 K from the published ones (42% of the absolute temperature; +162 K with its sign), or 120 K (23%; +40 K) if their carbon can become graphite, against 85 K for guessing their median. Many of the published ones are only upper bounds, and one is disputed. On the old cases, which are no test of the changes, it grew the metal in 19 of the 24 that did (RPBE in 4, and rev-vdW-DF2 in 2 if every adsorbate crowds every other), and wrongly in 3 of the 11 that didn't. It was off by 78 K (16%; +58 K) in 18 lowest reported temperatures of growth, against 47 K for guessing, and by 267 K (50%; +255 K) in 8 of decomposition, or 126 K (24%; +37 K) with graphite, against 86 K. Temperatures outside 50 to 650 °C count as those ends, and without graphite 9 of the 15 precursors didn't decompose below 650 °C. Most of the processes that grew the metal burn the ligands of Ru, Rh or Ir, and none confirms the model's growth from a chloride, or of a silicide or an aluminide. The model also missed our pass mark on published processes for Co, Cu, Ni, Pt, W and four nitrides, with no silicide or aluminide among them. They were listed beforehand, but the model was then changed after runs on closely related cycles, and a few weren't calculated. In rev-vdW-DF2 it grew the metal in 13 of 15 that did (7 if every adsorbate crowds every other, and 4 in RPBE), though two of those were only a Cu precursor's own decomposition. The count stayed at 13 until more of nitrogen's steps were added, which made it 14, but that came after these results had been seen, so the gain is no test. It grew the metal in just 2 of 12 more that had been set aside as poorer tests. It grew a conducting nitride in 2 of 10 that did, and only from 450 °C. Of 28 that gave an oxide, another nitride or nothing, it wrongly grew the conductor in 11 (4 with that crowding), and nothing in 14. With O₂ or O₃ as the only co-reactant, all 12 processes of Co, Cu, Ni and W really gave oxides, but it gave the metal in 7. It was off by a mean 122 K (23% of the absolute temperature; +89 K with its sign) in 11 lowest reported temperatures of growth, most of all on the nitrides, against 79 K for guessing their median. In 11 temperatures of decomposition, many only bounds and none on Cu or Ni, it was off by 264 K (51%; +264 K), or 135 K (26%; +84 K) with graphite, against 66 K. Those figures count as 650 °C the 2 that didn't grow below that, and the 7 that didn't decompose (1 with graphite)."], "members": [{"member": "Rh(100)", "note": "With shared crowding, 0 K. The precursor's own deposition leaves 25 K of rev-vdW-DF2's window if its carbon can also become graphite with no barrier. At 325 °C rev-vdW-DF2 favours solid C after Rh(cod)Cp, by 0.71 eV an atom. The model keeps such atoms on top, for another dose to remove, so a real film may be less pure, or that solid. The precursor's carbon has no sink in the model's main runs, so any that stays shuts the face, and limits the growth by assumption. A lack of deposition by the precursor alone, or a window's upper end, is therefore no sign that it's stable. In the other limit, if its carbon can also become graphite with no barrier, which may be too easy, the precursor alone first goes on depositing at 275 °C in rev-vdW-DF2. Only bare C atoms and chains become graphite, so any other fragments can jam the face, and delay that by over 100 K. Near or below the simulated amounts of O*, DFT's layers rebuild the face or react, so their saturation is unsure, and a real face may go on reacting.", "rev-vdW-DF2": 175.0, "r²SCAN+rVV10": 125.0, "optB88-vdW": 200.0, "RPBE": 0.0}, {"member": "Rh(111)", "note": "With shared crowding, 0 K. The precursor's own deposition leaves 0 K of rev-vdW-DF2's window if its carbon can also become graphite with no barrier. At 400 °C rev-vdW-DF2 favours solid C after Rh(cod)Cp, by 0.82 eV an atom. The model keeps such atoms on top, for another dose to remove, so a real film may be less pure, or that solid. The precursor's carbon has no sink in the model's main runs, so any that stays shuts the face, and limits the growth by assumption. A lack of deposition by the precursor alone, or a window's upper end, is therefore no sign that it's stable. In the other limit, if its carbon can also become graphite with no barrier, which may be too easy, the precursor alone first goes on depositing at 375 °C in rev-vdW-DF2. Only bare C atoms and chains become graphite, so any other fragments can jam the face, and delay that by over 100 K. At 350 °C in rev-vdW-DF2; 325 to 375 °C in optB88-vdW the cycles don't settle, but swing, and their mean is given. Such swings need the model's uniform layer, and may not be real.", "rev-vdW-DF2": 50.0, "r²SCAN+rVV10": 25.0, "optB88-vdW": 25.0, "RPBE": 0.0}, {"member": "Rh(211)", "note": "With shared crowding, 0 K. The precursor's own deposition leaves 75 K of rev-vdW-DF2's window if its carbon can also become graphite with no barrier. At 325 °C rev-vdW-DF2 favours solid C after Rh(cod)Cp, by 0.77 eV an atom. The model keeps such atoms on top, for another dose to remove, so a real film may be less pure, or that solid. In the model all sites are alike, and each fragment and top has the best place that was found, so on this face every site can act as the step's edge, and the terraces have no paths of their own. As the precursor lands, a ligand already lets go of much of its hold on the metal, so its binding includes that, and its first barriers aren't those of the whole molecule. Whether a search finds such a form is partly chance, and can make similar precursors' binding differ by over 2 eV. The precursor's carbon has no sink in the model's main runs, so any that stays shuts the face, and limits the growth by assumption. A lack of deposition by the precursor alone, or a window's upper end, is therefore no sign that it's stable. In the other limit, if its carbon can also become graphite with no barrier, which may be too easy, the precursor alone first goes on depositing at 300 °C in rev-vdW-DF2. Only bare C atoms and chains become graphite, so any other fragments can jam the face, and delay that by over 100 K.", "rev-vdW-DF2": 200.0, "r²SCAN+rVV10": 175.0, "optB88-vdW": 200.0, "RPBE": 0.0}], "agreement": {"margin": 25.0, "all methods but RPBE": {"on_each_member's_sign": {"agree": 2, "disagree": 0, "too_close_to_tell": 1}, "on_each_pair's_order": {"agree": 2, "disagree": 0, "too_close_to_tell": 1}}, "all methods": {"on_each_member's_sign": {"agree": 0, "disagree": 0, "too_close_to_tell": 3}, "on_each_pair's_order": {"agree": 0, "disagree": 0, "too_close_to_tell": 3}}, "r²SCAN+rVV10 against rev-vdW-DF2": {"on_each_member's_sign": {"agree": 2, "disagree": 0, "too_close_to_tell": 1}, "on_each_pair's_order": {"agree": 2, "disagree": 0, "too_close_to_tell": 1}, "mean_difference": -33.3, "mean_absolute_difference_as_percent_of_the_mean_size": 23.5, "mean_absolute_difference_in_changes_between_members_as_percent_of_their_mean_size": 16.7}, "optB88-vdW against rev-vdW-DF2": {"on_each_member's_sign": {"agree": 2, "disagree": 0, "too_close_to_tell": 1}, "on_each_pair's_order": {"agree": 2, "disagree": 0, "too_close_to_tell": 1}, "mean_difference": 0.0, "mean_absolute_difference_as_percent_of_the_mean_size": 11.8, "mean_absolute_difference_in_changes_between_members_as_percent_of_their_mean_size": 33.3}, "RPBE against rev-vdW-DF2": {"on_each_member's_sign": {"agree": 0, "disagree": 0, "too_close_to_tell": 3}, "on_each_pair's_order": {"agree": 0, "disagree": 0, "too_close_to_tell": 3}, "mean_difference": -142.0, "mean_absolute_difference_as_percent_of_the_mean_size": 100.0, "mean_absolute_difference_in_changes_between_members_as_percent_of_their_mean_size": 100.0}}}]}